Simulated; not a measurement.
{"series": "The 180° wall on (10-10), the zigzag inversion boundary IDB*, in AlN alloyed with Lu, in arrangement 1", "what_changes": "the share of its Al that is replaced", "about": "These values are gathered from the members' own records, and the series may have further members that aren't given here. A pair of members is compared in the methods that have both. The methods disagree on it if two put it in opposite orders, each by more than any stated margin, and it's otherwise too close to tell if one is within that margin. Signs are counted likewise. A percentage is null where the mean size is within the margin. Agreement between methods doesn't show that they're right.", "quantities": [{"quantity": "the wall's energy, in mJ/m²", "methods_and_checks": ["Plane-wave PAW DFT at 0 K in the DFT code. The structures are r²SCAN+rVV10's, and the other methods are single points on those, scaled to their own lattices. No directly measured wall energy was found to check these against."], "members": [{"member": "8.3%", "r²SCAN+rVV10": 207.0, "r²SCAN": 197.0, "PBEsol": 202.0, "LDA": 214.0, "HSE06": 194.0}, {"member": "16.7%", "r²SCAN+rVV10": 206.0, "r²SCAN": 196.0, "PBEsol": 197.0, "LDA": 209.0, "HSE06": 193.0}, {"member": "25.0%", "r²SCAN+rVV10": 148.0, "r²SCAN": 141.0, "PBEsol": 141.0, "LDA": 150.0, "HSE06": 135.0}, {"member": "33.3%", "r²SCAN+rVV10": 162.0, "r²SCAN": 154.0, "PBEsol": 151.0, "LDA": 160.0, "HSE06": 152.0}, {"member": "41.7%", "r²SCAN+rVV10": 169.0, "r²SCAN": 163.0, "PBEsol": 154.0, "LDA": 161.0, "HSE06": 163.0}], "agreement": {"margin": 10.0, "all methods": {"on_each_member's_sign": {"agree": 5, "disagree": 0}, "on_each_pair's_order": {"agree": 7, "disagree": 0, "too_close_to_tell": 3}}, "r²SCAN against r²SCAN+rVV10": {"on_each_member's_sign": {"agree": 5, "disagree": 0}, "on_each_pair's_order": {"agree": 8, "disagree": 0, "too_close_to_tell": 2}, "mean_difference": -8.2, "mean_absolute_difference_as_percent_of_the_mean_size": 4.6, "mean_absolute_difference_in_changes_between_members_as_percent_of_their_mean_size": 6.8}, "PBEsol against r²SCAN+rVV10": {"on_each_member's_sign": {"agree": 5, "disagree": 0}, "on_each_pair's_order": {"agree": 7, "disagree": 0, "too_close_to_tell": 3}, "mean_difference": -9.4, "mean_absolute_difference_as_percent_of_the_mean_size": 5.3, "mean_absolute_difference_in_changes_between_members_as_percent_of_their_mean_size": 14.8}, "LDA against r²SCAN+rVV10": {"on_each_member's_sign": {"agree": 5, "disagree": 0}, "on_each_pair's_order": {"agree": 7, "disagree": 0, "too_close_to_tell": 3}, "mean_difference": 0.4, "mean_absolute_difference_as_percent_of_the_mean_size": 2.5, "mean_absolute_difference_in_changes_between_members_as_percent_of_their_mean_size": 21.6}, "HSE06 against r²SCAN+rVV10": {"on_each_member's_sign": {"agree": 5, "disagree": 0}, "on_each_pair's_order": {"agree": 8, "disagree": 0, "too_close_to_tell": 2}, "mean_difference": -11.0, "mean_absolute_difference_as_percent_of_the_mean_size": 6.2, "mean_absolute_difference_in_changes_between_members_as_percent_of_their_mean_size": 10.5}}}, {"quantity": "the mean barrier to one step of the wall, in mJ/m²", "methods_and_checks": ["Plane-wave PAW DFT at 0 K in the DFT code. The structures are r²SCAN+rVV10's, and the other methods are single points on those, scaled to their own lattices. These barriers are for a periodic cell, and none has been checked against a measurement. In AlN eight defects' effects on one changed by 100% of their mean size, on average, in a cell of twice the area. The wall was held flat, so that all the rows of atoms in one plane reverse together. A wall that moves row by row meets lower barriers."], "members": [{"member": "8.3%", "r²SCAN+rVV10": 526.0, "r²SCAN": 526.0, "PBEsol": 478.0, "LDA": 502.0, "HSE06": 524.0}, {"member": "16.7%", "r²SCAN+rVV10": 489.0, "r²SCAN": 489.0, "PBEsol": 444.0, "LDA": 466.0, "HSE06": 489.0}, {"member": "25.0%", "r²SCAN+rVV10": 409.0, "r²SCAN": 409.0, "PBEsol": 370.0, "LDA": 388.0, "HSE06": 409.0}, {"member": "33.3%", "r²SCAN+rVV10": 374.0, "r²SCAN": 376.0, "PBEsol": 337.0, "LDA": 352.0, "HSE06": 375.0}, {"member": "41.7%", "r²SCAN+rVV10": 282.0, "r²SCAN": 283.0, "PBEsol": 256.0, "LDA": 268.0, "HSE06": 283.0}], "agreement": {"margin": 10.0, "all methods": {"on_each_member's_sign": {"agree": 5, "disagree": 0}, "on_each_pair's_order": {"agree": 10, "disagree": 0}}, "r²SCAN against r²SCAN+rVV10": {"on_each_member's_sign": {"agree": 5, "disagree": 0}, "on_each_pair's_order": {"agree": 10, "disagree": 0}, "mean_difference": 0.6, "mean_absolute_difference_as_percent_of_the_mean_size": 0.1, "mean_absolute_difference_in_changes_between_members_as_percent_of_their_mean_size": 0.8}, "PBEsol against r²SCAN+rVV10": {"on_each_member's_sign": {"agree": 5, "disagree": 0}, "on_each_pair's_order": {"agree": 10, "disagree": 0}, "mean_difference": -39.0, "mean_absolute_difference_as_percent_of_the_mean_size": 9.4, "mean_absolute_difference_in_changes_between_members_as_percent_of_their_mean_size": 8.6}, "LDA against r²SCAN+rVV10": {"on_each_member's_sign": {"agree": 5, "disagree": 0}, "on_each_pair's_order": {"agree": 10, "disagree": 0}, "mean_difference": -20.8, "mean_absolute_difference_as_percent_of_the_mean_size": 5.0, "mean_absolute_difference_in_changes_between_members_as_percent_of_their_mean_size": 3.6}, "HSE06 against r²SCAN+rVV10": {"on_each_member's_sign": {"agree": 5, "disagree": 0}, "on_each_pair's_order": {"agree": 10, "disagree": 0}, "mean_difference": 0.0, "mean_absolute_difference_as_percent_of_the_mean_size": 0.2, "mean_absolute_difference_in_changes_between_members_as_percent_of_their_mean_size": 1.2}}}]}